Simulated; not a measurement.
{"what": "One Ar atom of 75 eV hits bare amorphous InGaZnO₄, along the normal, as an ion from a plasma would", "aimed_at": "a point 0.1 Å from the highest In atom", "series": "Other records change one of the energy, the projectile, the angle, the aim and the surface.", "method": "Born–Oppenheimer dynamics on r²SCAN forces from plane-wave PAW DFT in VASP, at a cutoff of 400 eV. Our script moved the atoms by velocity Verlet, with a varying time step. The slab was relaxed in r²SCAN and starts at rest, with no thermal or zero-point motion. The Ar arrives as a neutral atom with 75 eV far from the surface, and stands for an ion that has been neutralised on its way in. The atoms at the slab's back are on weak springs, with friction and a mass of at least 16 daltons, so that they take up the shock as a deep solid would. Atoms over 6.1 Å to the side of the first contact have a weaker friction, which takes up what would have spread sideways, unless the projectile has touched them or they're off their sites. Spin-polarised states are tried as atoms come loose. If a trial's state is lower, and the atom or group that gains the moment is loose, that gets the difference back as motion, having been pulled back by too high a state. Otherwise the difference is lost. Whatever comes clear of the slab is taken out of the cell, and its energy is corrected for the rest of its way by calculating it and the slab apart. The run ends 60 fs after the last atom had 1 eV or was on its way out, or at a limit of time or steps. It goes on for up to 510 fs after the hardest collision while a halogen, or a projectile heavier than He, is driven in and most of the energy is potential, since it may then rebound. If a bond has changed, an atom other than H is over 2 Å from its place, or the slab has gained or lost an atom, it's then relaxed with its back held, which is a sudden quench.", "surface": "The slab was cut from a glass that the learned potential PET-MAD-S 1.6 quenched from the melt, and that r²SCAN+rVV10 relaxed to zero stress. Its lower part is held, and carries three split water molecules. That potential placed the water, and annealed the slab, and r²SCAN+rVV10 then chose among several forms. This is one patch of 1.2 nm² of one glass, whose sites differ from each other and from other patches'. For this impact it was repeated sideways, to 2 times the area. The cell is Ga₂₄In₂₄Zn₂₄O₁₀₂H₁₂, over 233 Å², and 11.4 Å thick. Here only 40 atoms count as its back, and the rest are free.", "no_result": "The electrons didn't converge after 61 fs of a trajectory.", "run_times": ["r²SCAN relaxation in VASP, 2 runs (186 atoms): 4,363 to 9,011 s each on 32 vCPUs (AMD EPYC).", "single points of a free atom or molecule in VASP, in several spin states (r²SCAN) (1 atoms): 32 s on 16 vCPUs (AMD EPYC).", "a leg of a r²SCAN trajectory in VASP, 4 runs (187 atoms): 7,378 to 15,972 s each on 32 vCPUs (AMD EPYC, Intel Xeon).", "a leg of a trajectory in VASP, with no result: 34,256 s on 32 vCPUs (AMD EPYC)."]}